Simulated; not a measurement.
{"formula": "Mg3B7O13F", "space_group": "R3c", "property": "lattice thermal conductivity", "of": {"temperature_K": 600}, "method": {"name": "the phonons' Boltzmann equation with three-phonon, four-phonon and isotope scattering, and wave-like tunnelling between branches, on forces from r²SCAN", "program": "The DFT code, phono3py 4.13 and FourPhonon 1.3, with our own scripts for the force constants", "known_error": "In our test of r²SCAN near 300 K on 44 crystals that are bonded in three dimensions, it lay typically 13% above single crystals' measured values and 50% above polycrystals', and one in ten was off by a factor of 2."}, "notes": ["The crystal is taken as perfectly ordered, and any mixing of its elements on one kind of site, as in a solid solution, would usually lower the conductivity, and greatly if their masses differ widely.", "The conductivity is a mean over directions, for the perfect lattice as it is at 0 K, whether or not that survives to this temperature.", "The force constants were fitted to the forces in 48 randomly displaced supercells, with Born charges found by perturbation theory with r²SCAN.", "The strongest bonds set the cubic forces' share, which says little of a loosely held atom.", "The carriers' medians are weighted by the heat that each mode carries, and that of the free path needn't be the product of the other two. These medians follow whichever modes still carry the heat, so more scattering can raise them.", "Branches are counted from the lowest at each wavevector.", "The phonons' mesh has 225 wavevectors, and a listed mode's share of the heat is that of all its equivalent wavevectors together. The modes nearest Γ also stand for the longer waves that the mesh misses, so their shares, and those of the lowest frequencies, depend on the mesh.", "Tunnelling between branches is in the conductivity, and is left out of the shares of the heat and of the medians.", "An element's sites are numbered in the order in which the structure lists them.", "Wavevectors q are in the reciprocal axes of the conventional cell.", "The remaining notes are on the crystal's structure and ground state.", "The gap in r²SCAN is typically 20 to 30% too narrow, by our tests."], "values": {"conductivity_W_per_m_K": 7.3, "conductivity_by_axis_W_per_m_K": {"a": 7.2, "b": 7.2, "c": 7.5}, "isotopically_pure_conductivity_W_per_m_K": 7.4, "conductivity_in_100_nm_grains_W_per_m_K": 5.3, "conductivity_by_axis_within_one_100_nm_grain_W_per_m_K": {"a": 5.4, "b": 5.4, "c": 5.1}, "frequency_below_which_heat_is_carried_in_100_nm_grains_cm-1": {"50%": 109, "90%": 336}, "percent_of_heat_by_the_lowest_three_branches_in_100_nm_grains": 67, "lattice_thermal_diffusivity_mm2_per_s": 2.0, "isochoric_heat_capacity_MJ_per_m3_K": 3.66, "heat_carriers": {"median_free_path_nm": 36, "median_speed_km_per_s": 5.4, "median_lifetime_ps": 6.3, "percent_of_heat_capacity_that_carries_half_the_heat": 0.37}, "frequency_below_which_heat_is_carried_cm-1": {"50%": 100, "90%": 233}, "percent_of_heat_by_frequency_cm-1": {"0 to 50": 9, "50 to 100": 38, "100 to 150": 31, "150 to 200": 8, "200 to 250": 4, "250 to 300": 1, "300 to 350": 1, "350 to 400": 1, "400 to 450": 1, "over 450": 5}, "percent_of_heat_by_branch": {"1": 30, "2": 24, "3": 23, "4": 5, "5": 3, "6": 1, "7 to 144": 14}, "modes_that_carry_the_most_heat": [{"branch": 1, "at": "q = (1/5, 0, 0)", "equivalent_wavevectors": 6, "frequency_cm-1": 52, "speed_km_per_s": 5.6, "lifetime_ps": 22, "percent_of_heat": 6.0}, {"branch": 3, "at": "q = (1/5, 0, 0)", "equivalent_wavevectors": 6, "frequency_cm-1": 92, "speed_km_per_s": 9.6, "lifetime_ps": 6.3, "percent_of_heat": 5.1}, {"branch": 3, "at": "q = (0, 0, 1/3)", "equivalent_wavevectors": 2, "frequency_cm-1": 48, "speed_km_per_s": 8.9, "lifetime_ps": 32, "percent_of_heat": 3.9}, {"branch": 3, "at": "q = (0, 1/5, 1/3)", "equivalent_wavevectors": 6, "frequency_cm-1": 103, "speed_km_per_s": 9.0, "lifetime_ps": 6.6, "percent_of_heat": 3.7}, {"branch": 1, "at": "q = (1/5, 0, 1/3)", "equivalent_wavevectors": 6, "frequency_cm-1": 61, "speed_km_per_s": 5.4, "lifetime_ps": 18, "percent_of_heat": 3.5}, {"branch": 3, "at": "q = (1/5, 0, 1/3)", "equivalent_wavevectors": 6, "frequency_cm-1": 101, "speed_km_per_s": 9.3, "lifetime_ps": 5.6, "percent_of_heat": 3.4}, {"branch": 2, "at": "q = (1/5, 0, 0)", "equivalent_wavevectors": 6, "frequency_cm-1": 56, "speed_km_per_s": 5.8, "lifetime_ps": 9.9, "percent_of_heat": 3.0}, {"branch": 1, "at": "q = (0, 1/5, 1/3)", "equivalent_wavevectors": 6, "frequency_cm-1": 60, "speed_km_per_s": 5.3, "lifetime_ps": 14, "percent_of_heat": 2.9}], "heat_capacity_weighted_anharmonic_linewidth_percent_of_frequency": 1.8, "cubic_forces_at_classical_thermal_displacements_percent_of_harmonic": 15, "four_phonon_percent_of_heat_carrying_phonons_scattering": 6, "tunnelling_percent_of_conductivity": 17}, "structure": {"cell": {"a": 8.46, "c": 21.13}, "sites": [["Mg", "18b", 0.059, 0.529, 0], ["B", "6a", 0, 0, 0.1122], ["B", "18b", 0.0055, 0.4996, 0.2591], ["B", "18b", 0.1009, 0.2053, 0.4807], ["O", "6a", 0, 0, 0.4975], ["O", "18b", 0.0226, 0.4389, 0.6971], ["O", "18b", 0.0272, 0.2268, 0.9219], ["O", "18b", 0.0679, 0.3719, 0.1391], ["O", "18b", 0.1642, 0.0055, 0.6146], ["F", "6a", 0, 0, 0.3064]], "relaxed_in": "r²SCAN", "starting_structure": "a guess, made by putting other elements into another crystal's structure, and relaxing or resizing it with learned potentials"}, "ground_state": {"method": "r²SCAN", "program": "dft", "energy_above_hull_meV_per_atom": 0, "magnetic_order": "none"}, "notes_on_the_results": {"notes": ["The conductivity would be 6% higher without four-phonon scattering, and unchanged in the relaxation-time approximation.", "Our own correction for the longest sound waves, which phono3py's mesh samples poorly, gives 13% of the conductivity.", "The grains' walls are taken to scatter every phonon. The conductivity in grains includes 1.2 W/(m K) of tunnelling, which was calculated again with the walls' scattering added to the modes' widths. The values by axis within one grain include tunnelling.", "Tunnelling isn't calculated again for the mean values without four-phonon scattering and with one isotope of each element, but is held at 1.2 W/(m K).", "By the fitted force constants, the lowest optical mode at Γ is 159 cm⁻¹, with 41% of its kinetic energy on Mg, 36% on O (11% on O2 and 10% on O4) and 14% on F; and the lowest mode of the waves that double the cell, at q = (0, 0, 3/2), is 116 cm⁻¹, moving the atoms mostly perpendicular to c, with 51% of its kinetic energy on O (14% on O5 and 13% on O4), 25% on Mg and 16% on B. A mode can be low because its atoms are heavy, so these shares needn't show which atom is held most loosely.", "A separate calculation of its harmonic spectrum, by frozen waves, found no imaginary mode at its own wavevectors."]}, "run_times": {"this_property": ["Drawing of randomly displaced supercells: 7 s on 4 vCPUs (AMD EPYC).", "r²SCAN single point, 52 runs: from 8 s (144 atoms, 2 k-points) to 38 s (240 atoms, 2 k-points) on 16 vCPUs, summing to 15 min.", "r²SCAN DFPT permittivity and Born charges with their ground state (48 atoms, 3×3×3 k-mesh, further k-points of its own for the field's response): 20 s on 16 vCPUs (AMD EPYC).", "phono3py and FourPhonon, phonon Boltzmann transport with three-phonon scattering and randomly sampled four-phonon processes, after a fit of force constants to given forces (48 atoms, 225 three-phonon q-points): 18 min on 16 vCPUs (Intel Xeon).", "Together these used 9.1 vCPU-hours."]}}